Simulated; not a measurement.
{"formula": "Ga2(SeO3)3", "space_group": "P6_3/m", "property": "orbital make-up of the electronic states", "method": {"name": "r²SCAN, with Löwdin's projections of the states", "program": "our DFT code", "known_error": "In our tests on 61 crystals, our DFT code and VASP agreed within 0.05 eV on a centre and 1 point on a share nine times in ten, but another choice of orbitals often changes a share by 10 to 60% of itself, and typically moves a centre by 0.1 eV, or by 0.3 for an early metal's d and 0.7 for a metal's p."}, "notes": ["Our DFT code projects the states on free atoms' orbitals, made orthogonal by Löwdin's method, and our own script averages over energy, so counts and shares are approximate.", "A shell's centre is the mean energy of the middle 80% of its filled states, over all its element's atoms, and its marks are the means around their 10% and 90% points. Its count includes its share of the bonds, so a formally empty shell has one too.", "What a shell has below the lowest energy that is counted, as in the 2s bands of N, O and F, is left out, so its count can be short.", "Energies are from the valence-band top, and states are counted down to −12 eV, or −17 for Ga 4s. A shell may have gaps between its marks, so its centre is a mean and needn't be a level. Weight in a distant band can pull a mark far out, and the centre too.", "The shares of the highest filled and the lowest empty state are means over any states that are degenerate with them. Those within 0.3 eV can differ, since a flatter band nearby can outweigh that state.", "The rest of the states lies in shells that aren't named, such as most elements' outer s, or in no orbital, as between the atoms.", "These states are calculated without spin–orbit coupling, which would split Se 4p.", "The remaining notes are on the crystal's structure and ground state.", "The gap in r²SCAN is typically 20 to 30% too narrow, by our tests."], "structure": {"cell": {"a": 8.782, "c": 7.409}, "sites": [["Ga", "4f", "1/3", "2/3", 0.0577], ["Se", "6h", 0.513, 0.0477, 0.25], ["O", "6h", 0.1598, 0.6569, 0.25], ["O", "12i", 0.141, 0.4824, 0.576]], "relaxed_in": "r²SCAN", "starting_structure": "a guess, made by putting other elements into another crystal's structure, and relaxing or resizing it with learned potentials"}, "values": {"filled_shells": {"Ga 4s": {"electrons_per_atom": 0.5, "centre_eV": -6.23, "lower_mark_eV": -9.6, "upper_mark_eV": -3.2}, "Ga 4p": {"electrons_per_atom": 0.8, "centre_eV": -4.31, "lower_mark_eV": -7.8, "upper_mark_eV": -1.8}, "Se 4p": {"electrons_per_atom": 2.1, "centre_eV": -4.46, "lower_mark_eV": -6.3, "upper_mark_eV": -0.7}, "O 2p": {"electrons_per_atom": 4.8, "centre_eV": -2.45, "lower_mark_eV": -6.1, "upper_mark_eV": -0.3}}, "shares_within_0.3_eV_of_the_valence_band_top_percent": {"O 2p": 81, "Se 4p": 9, "Ga 4p": 1, "the rest": 10}, "shares_within_0.3_eV_of_the_conduction_band_bottom_percent": {"Ga 4s": 30, "Se 4p": 30, "O 2p": 13, "Ga 4p": 2, "the rest": 24}, "shares_of_the_highest_filled_state_percent": {"O 2p": 76, "Se 4p": 11, "Ga 4p": 1, "the rest": 13}, "shares_of_the_lowest_empty_state_percent": {"Ga 4s": 34, "Se 4p": 29, "O 2p": 10, "Ga 4p": 2, "the rest": 26}}, "ground_state": {"method": "r²SCAN", "program": "our DFT code", "energy_above_hull_meV_per_atom": 0, "magnetic_order": "none"}, "run_times": {"this_property": ["Our DFT code, r²SCAN single point with density of states (28 atoms, 4×4×4 k-mesh, 8×8×8 k-mesh for the density of states): 36 s on 16 vCPUs (AMD EPYC)."]}}